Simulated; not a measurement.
{"material": "R-3 Pd₂₀Te₇(11-20) on C2/m Lu₂Si₂O₇(110)", "family": "metals on semiconductors and insulators", "design": {"substrate": "Lu2Si2O7", "film": "Pd20Te7", "fit": 1}, "method": "One abrupt interface between two stoichiometric slabs in vacuum, at 0 K, with the film strained to the substrate. Indices are on the axes of each space group's standard setting. Each crystal was relaxed beforehand in r²SCAN+rVV10 in VASP. The learned potential PET-MAD ranked its faces and endings, and with D3 chose the arrangement, and but for magnetic metals and some other magnets set the film's thinning and inner displacements and each slab's far face, which DFT holds as they are. r²SCAN+rVV10 in our DFT code (PAW, 480 eV, dipole correction) relaxed up to 6 Å on each side of the interface, and the same atoms of each slab alone, for up to three pairs of endings. The values are those of the pair with the highest work of separation less the cost of its two cuts, which is the potential's less what the bare slabs gain in DFT. That pair's bare film is then compared, by its shape, with a table, made once beforehand, of the substrates that this library's calculations relaxed for the same cut of its face. Here the most like of them lies clearly above the lowest in a cell that tiles this one, of those with no more paired anions. So the film is also started from that lowest slab, strained to fit, and relaxed and run in the same way as the search's. It ends 0.20 J/m² lower, so the work of separation, the film's bare levels and the dipole are that film's. Band edges are those of the unstrained bulk crystals in HSE06, plus any spin–orbit shift, lined up by the atoms' potentials in each slab's middle, and followed to the interface along any field there. The spin–orbit shifts of Lu₂Si₂O₇ are from r²SCAN in VASP.", "check_against_measurements": {"summary": "The barriers were compared with published measurements on 249 pairs, whatever face was measured and with a pair's two barriers related by its measured gap, and were 0.45 eV off for electrons and 0.53 for holes (root mean square), with the largest misses on wide gaps. Their differences between two substrates under one metal beat predicting none, though for electrons only narrowly without the gaps of over 5 eV, but those between two metals on one substrate didn't: they were 0.44 eV off against 0.38, though 70% of those measured at 0.2 eV or more had the right sign. The works were compared with those of 62 pairs, mostly from liquid drops on ceramics or glass and then raised by 28% (the median by which the solid metals' calculated surface energies exceed their liquids' measured surface tensions), and were 0.76 J/m² too high on average, most of all on nitrides, SiC and diamond, and their differences were worse than predicting none (1.04 against 0.54 J/m²). The dipole is unchecked. Where two metals' barriers were calculated to differ by 0.65 eV or more, the measured difference was typically a third of that, so a ranking of metals is the calculation's, and may not hold in real contacts. The 25 electron barriers that were calculated at 0.6 eV or less, with 1.5 eV or more for holes, were 0.5 eV too low on average. About a fifth of the library was added after this comparison: most of its magnets, ordered alloys and semimetals, every crystal of over 24 atoms, and those with Pr, Nd or a noble gas. Eleven electron barriers with those metals, seven of them Cr's, were then 0.77 eV off, or 0.43 without Cr on BN, which was 2.2 eV too low. Three more were stopped unfinished.", "properties": {"electron barrier": {"bar": "missed, with an error in a change of substrate of 0.63 eV, against a bar of 0.40 and 1.31 for predicting no change", "least_change_taken_as_resolved": "0.65 eV"}, "hole barrier": {"bar": "missed, with an error in a change of substrate of 0.80 eV, against a bar of 0.40 and 1.71 for predicting no change", "least_change_taken_as_resolved": "0.8 eV"}}, "failed": {"a barrier's change between two metals on one substrate": "an error of 0.44 eV, against a bar of 0.40 and 0.38 for predicting no change", "work of separation": "an error in a change of 1.04 J/m², against a bar of 0.45 and 0.54 for predicting no change"}}, "known_limit": "Against measurements of liquid metals on crystals with a gap, this method's works of separation did worse than predicting no change. They are those of ideal, clean faces, and can be many times the measured ones, above all on diamond, SiC and nitrides. Where our DFT code holds a lanthanide's 4f shell in the core, it uses pslibrary's PAW files with an added f projector. That projector was set by agreement with VASP, so a repeat in VASP isn't wholly independent.", "warnings": ["The 4f electrons of Lu are held in the core, as for a trivalent atom, by pslibrary's PAW files with an added f projector that was set by agreement with VASP.", "Only those faces of Pd₂₀Te₇ that have small cells were tried, so it may have one of lower energy.", "Nothing tests how far the two crystals would react in time, or whether this interface could be grown. Other faces, endings or oxygen contents can give very different values."], "caution": "Some of these results are doubtful; see the notes after them.", "substrate": {"formula": "Lu2Si2O7", "space_group": "C2/m", "lattice_lengths_A": null, "face": "(110)", "cells_in_the_ending": 1, "outer_planes_before_relaxing": "O₂, Lu at 0.4 Å, Si at 0.9 Å, O at 1.6 Å", "on_the_relaxed_bare_face": "each element's outermost atom lies at a depth of 0.0 Å for O, 0.6 Å for Lu and 0.9 Å for Si", "hse06_gap_eV": 6.72, "r2scan_rvv10_gap_without_spin_orbit_coupling_eV": 5.47, "spin_orbit_coupling_included": true, "bare_ionisation_energy_eV": 8.27, "bare_electron_affinity_eV": 1.54}, "film": {"formula": "Pd20Te7", "space_group": "R-3", "lattice_lengths_A": [11.879, 11.879, 11.262], "face": "(11-20)", "cells_in_the_ending": 1, "outer_planes_before_relaxing": "Pd₂Te, Pd₂Te at 1.0 Å, Pd₃ at 1.4 Å, PdTe at 1.8 Å", "on_the_relaxed_bare_face": "each element's outermost atom lies at a depth of 0.0 Å for Te and 0.2 Å for Pd", "note": "The lattice lengths are the unstrained crystal's, and the bare levels the strained film's.", "bare_work_function_eV": 4.73}, "fit": null, "values": {"electron_barrier_eV": 3.04, "hole_barrier_eV": 3.68, "work_of_separation_J_per_m2": 0.59, "shortest_distance_across_A": 2.18, "interface_dipole_eV": 0.15}, "standard_errors": {}, "definitions": {"electron_barrier_eV": "The substrate's conduction edge less the Fermi level.", "hole_barrier_eV": "The Fermi level less the substrate's valence edge.", "work_of_separation_J_per_m2": "The energy to part the interface into two relaxed slabs, with the film still strained.", "shortest_distance_across_A": "The shortest distance between an atom of the substrate and one of the film.", "interface_dipole_eV": "How far joining raises the film's levels against the substrate's, from where a common vacuum level puts them."}, "search": ["the learned potential PET-MAD, with D3's dispersion, relaxed 48 placings of 3 pairs of endings, and has a work of separation of 0.80 J/m² for this one, against its own bare slabs", "Lu₂Si₂O₇ ends, before relaxing and in one cell of its face, in O₂, Lu at 0.4 Å, Si at 0.9 Å, O at 1.6 Å", "Pd₂₀Te₇ ends, before relaxing and in one cell of its face, in Pd₂Te, Pd₂Te at 1.0 Å, Pd₃ at 1.4 Å, PdTe at 1.8 Å"], "other_endings": ["with Pd₂₀Te₇ ending in Pd₂Te, Pd₃ at 0.6 Å, PdTe at 0.9 Å, Pd at 1.2 Å, the search's own cells rank 0.04 J/m² behind in the same DFT, and that pair was taken no further", "with Pd₂₀Te₇ ending in Pd₂Te, Pd₂Te at 0.7 Å, Pd₂Te at 1.6 Å, Pd₃ at 2.1 Å, the search's own cells rank 0.15 J/m² behind in the same DFT, and that pair was taken no further"], "bonding": "shortest distance across 2.18 Å (Pd–O, the film's atom first); contacts within 1.17 times their covalent radii and 0.7 Å of both atoms' shortest: Pd–O 3.9 per nm² at 2.18–2.35 Å, Pd–Lu 3.9 per nm² at 3.16–3.54 Å, Te–Lu 1.3 per nm² at 3.30 Å", "structure": {"cell_A": [[-5.404, 5.46, 0.0], [-8.694, -5.46, 0.0], [0.0, 0.0, 46.08]], "symbols": "O O Lu Si O O O Si Lu O O O O Lu Si O O O Si Lu O O O O Lu Si O O O Si Lu O O O O Lu Si O O O Si Lu O O O O Lu Si O O O Si Lu O O O O Lu Si O O O Si Lu O O O O Lu Si O O O Si Lu O O O O Lu Si O O O Si Lu O O O O Lu Si O O O Si Lu O O O O Lu Si O O O Si Lu O O O O Lu Si O O O Si Lu O O O O Lu Si O O O Si Lu O O Pd Pd Te Pd Pd Te Pd Pd Pd Te Pd Pd Pd Pd Te Pd Pd Te Pd Pd Pd Te Pd Pd Te Pd Pd Pd Pd Te Pd Pd Te Pd Pd Pd Te Pd Pd Pd Pd Te Pd Pd Te Pd Pd Pd Te Pd Pd Te Pd Pd", "substrate_atoms": 132, "positions_from_the_learned_potential_A": [[-6.64, 0.37, 6.96], [-9.79, 2.68, 6.7], [-2.89, -1.46, 7.36], [-5.93, 1.65, 7.61], [-7.05, 2.63, 8.38], [-4.98, 1.12, 8.87], [-3.58, -1.11, 9.31], [-9.16, 0.08, 10.0], [-7.54, 2.99, 10.47], [-1.0, -0.59, 10.79], [-8.25, 1.0, 10.99], [-6.12, 2.26, 12.08], [-3.28, -1.54, 12.1], [-6.81, 0.26, 12.51], [-5.19, 3.27, 12.96], [-6.12, 4.41, 13.68], [-9.16, 2.4, 14.12], [-7.51, 0.4, 14.56], [-8.43, 1.53, 15.28], [-6.81, 4.55, 15.73], [-4.94, 0.88, 16.15], [-7.51, 2.54, 16.17], [-5.41, 3.79, 17.32], [-2.57, -0.01, 17.34], [-6.11, 1.78, 17.75], [-3.78, -0.66, 18.2], [-9.41, 0.48, 18.92], [-3.05, -1.53, 19.36], [-6.8, 1.93, 19.8], [-7.73, 3.06, 20.53], [-5.4, 0.62, 20.97], [-8.94, 2.41, 21.39], [-6.8, 4.07, 21.41], [-3.97, -0.11, 22.5], [-6.51, 1.45, 22.73], [-5.35, 3.33, 23.0], [-7.78, 0.79, 23.5], [-8.64, 1.97, 24.23], [-2.55, -0.26, 24.62], [-5.89, 3.64, 25.04], [-1.53, -0.79, 25.78], [-9.37, 2.36, 26.21], [-7.73, 3.65, 26.76], [-5.71, 0.52, 26.52], [-1.94, 0.37, 6.96], [-5.09, 2.68, 6.7], [-12.29, -1.46, 7.36], [-9.93, -3.81, 7.61], [-11.05, -2.83, 8.38], [-8.97, -4.34, 8.87], [-12.98, -1.11, 9.31], [-4.46, 0.08, 10.0], [-11.54, -2.47, 10.47], [-10.4, -0.59, 10.79], [-3.55, 1.0, 10.99], [-10.11, -3.2, 12.08], [-3.98, 3.92, 12.1], [-2.11, 0.26, 12.51], [-9.19, -2.19, 12.96], [-10.11, -1.05, 13.68], [-4.46, 2.4, 14.12], [-2.81, 0.4, 14.56], [-3.73, 1.53, 15.28], [-10.81, -0.91, 15.73], [-8.94, -4.58, 16.15], [-2.81, 2.54, 16.17], [-9.41, -1.67, 17.32], [-11.97, -0.01, 17.34], [-10.1, -3.68, 17.75], [-13.18, -0.66, 18.2], [-4.71, 0.48, 18.92], [-12.45, -1.53, 19.36], [-2.1, 1.93, 19.8], [-3.03, 3.06, 20.53], [-0.7, 0.62, 20.97], [-4.24, 2.41, 21.39], [-10.8, -1.39, 21.41], [-13.39, -0.1, 22.47], [-1.82, 1.48, 22.72], [-9.35, -2.13, 23.04], [-3.07, 0.81, 23.51], [-3.95, 1.97, 24.25], [-11.83, -0.3, 24.42], [-9.86, -1.82, 25.14], [-10.97, -0.76, 25.72], [-4.72, 2.32, 26.23], [-11.97, -1.61, 26.65], [-0.74, 0.42, 26.44], [-11.34, 0.37, 6.96], [-9.09, -2.78, 6.7], [-7.59, -1.46, 7.36], [-10.63, 1.65, 7.61], [-6.35, -2.83, 8.38], [-9.68, 1.12, 8.87], [-8.28, -1.11, 9.31], [-13.86, 0.08, 10.0], [-6.84, -2.47, 10.47], [-5.7, -0.59, 10.79], [-7.55, -4.46, 10.99], [-5.41, -3.2, 12.08], [-7.98, -1.54, 12.1], [-11.51, 0.26, 12.51], [-4.49, -2.19, 12.96], [-5.41, -1.05, 13.68], [-8.46, -3.06, 14.12], [-12.21, 0.4, 14.56], [-7.73, -3.93, 15.28], [-6.11, -0.91, 15.73], [-9.64, 0.88, 16.15], [-6.8, -2.92, 16.17], [-4.71, -1.67, 17.32], [-7.27, -0.01, 17.34], [-10.81, 1.78, 17.75], [-8.48, -0.66, 18.2], [-8.7, -4.98, 18.92], [-7.75, -1.53, 19.36], [-6.1, -3.53, 19.8], [-7.03, -2.4, 20.53], [-10.1, 0.62, 20.97], [-8.23, -3.05, 21.39], [-6.1, -1.39, 21.41], [-8.69, -0.12, 22.5], [-11.24, 1.53, 22.65], [-4.65, -2.11, 23.02], [-12.47, 0.83, 23.44], [-7.91, -3.49, 24.25], [-7.3, -0.33, 24.6], [-5.16, -1.74, 25.11], [-6.3, -0.79, 25.83], [-8.63, -3.13, 26.26], [-7.08, -1.81, 26.83], [-10.3, 0.51, 26.44], [-0.75, 0.21, 39.16], [-7.45, 0.43, 39.27], [-6.81, 3.0, 39.38], [-8.34, -2.64, 38.46], [-11.99, 0.78, 38.47], [-5.82, -1.67, 38.64], [-4.82, 0.79, 38.29], [-9.38, 2.0, 38.04], [-4.59, 3.69, 38.02], [-9.92, -0.64, 38.01], [-2.25, 2.02, 37.67], [-2.82, -0.94, 37.63], [-7.45, -0.51, 36.77], [-6.75, 2.11, 36.86], [-8.66, -4.73, 36.77], [-6.23, -3.01, 36.2], [-11.73, -0.64, 35.93], [-4.15, 2.08, 35.92], [-9.41, -2.29, 35.59], [-4.9, -0.39, 35.57], [-9.4, 0.87, 35.41], [-8.32, 3.32, 35.24], [-2.14, 0.55, 35.04], [-5.61, 3.99, 34.89], [-7.29, -1.38, 34.33], [-6.84, 1.2, 34.12], [-7.94, -4.24, 34.11], [-4.99, -2.51, 33.66], [-11.57, -2.49, 33.69], [-11.05, 0.11, 33.48], [-4.08, 0.17, 32.89], [-7.57, 3.58, 32.63], [-1.37, 0.79, 32.58], [-8.97, -2.24, 32.42], [-4.72, 4.58, 32.16], [-8.91, 1.02, 32.18], [-5.52, 2.09, 31.85], [-6.66, -0.72, 31.81], [-6.64, -3.65, 31.48], [-2.89, 2.1, 31.0], [-10.82, -0.76, 31.05], [-4.41, -2.09, 30.88], [-1.29, -0.35, 30.16], [-7.36, 1.94, 30.02], [-8.46, -0.61, 29.82], [-4.98, 0.42, 29.83], [-8.92, -3.21, 29.67], [-4.86, 3.21, 29.4], [-12.67, 0.27, 29.34], [-6.34, -1.95, 29.02], [-10.08, 1.32, 29.08], [-2.79, 1.15, 28.54], [-10.85, -1.7, 28.54], [-3.35, -1.57, 28.65]], "relaxed_positions_A": [[-6.64, 0.37, 6.96], [-9.79, 2.68, 6.7], [-2.89, -1.46, 7.36], [-5.93, 1.65, 7.61], [-7.05, 2.63, 8.38], [-4.98, 1.12, 8.87], [-3.58, -1.11, 9.31], [-9.16, 0.08, 10.0], [-7.54, 2.99, 10.47], [-1.0, -0.59, 10.79], [-8.25, 1.0, 10.99], [-6.12, 2.26, 12.08], [-3.28, -1.54, 12.1], [-6.81, 0.26, 12.51], [-5.19, 3.27, 12.96], [-6.12, 4.41, 13.68], [-9.16, 2.4, 14.12], [-7.51, 0.4, 14.56], [-8.43, 1.53, 15.28], [-6.81, 4.55, 15.73], [-4.94, 0.88, 16.15], [-7.51, 2.54, 16.17], [-5.41, 3.79, 17.32], [-2.57, -0.01, 17.34], [-6.11, 1.78, 17.75], [-3.78, -0.66, 18.2], [-9.41, 0.48, 18.92], [-3.05, -1.53, 19.36], [-6.8, 1.93, 19.8], [-7.73, 3.06, 20.53], [-5.4, 0.62, 20.97], [-8.94, 2.41, 21.39], [-6.8, 4.07, 21.41], [-3.99, -0.12, 22.48], [-6.52, 1.46, 22.68], [-5.36, 3.33, 22.97], [-7.78, 0.79, 23.46], [-8.64, 1.97, 24.19], [-2.56, -0.26, 24.57], [-5.87, 3.68, 25.01], [-1.54, -0.78, 25.74], [-9.36, 2.35, 26.16], [-7.75, 3.66, 26.72], [-5.68, 0.54, 26.43], [-1.94, 0.37, 6.96], [-5.09, 2.68, 6.7], [-12.29, -1.46, 7.36], [-9.93, -3.81, 7.61], [-11.05, -2.83, 8.38], [-8.97, -4.34, 8.87], [-12.98, -1.11, 9.31], [-4.46, 0.08, 10.0], [-11.54, -2.47, 10.47], [-10.4, -0.59, 10.79], [-3.55, 1.0, 10.99], [-10.11, -3.2, 12.08], [-3.98, 3.92, 12.1], [-2.11, 0.26, 12.51], [-9.19, -2.19, 12.96], [-10.11, -1.05, 13.68], [-4.46, 2.4, 14.12], [-2.81, 0.4, 14.56], [-3.73, 1.53, 15.28], [-10.81, -0.91, 15.73], [-8.94, -4.58, 16.15], [-2.81, 2.54, 16.17], [-9.41, -1.67, 17.32], [-11.97, -0.01, 17.34], [-10.1, -3.68, 17.75], [-13.18, -0.66, 18.2], [-4.71, 0.48, 18.92], [-12.45, -1.53, 19.36], [-2.1, 1.93, 19.8], [-3.03, 3.06, 20.53], [-0.7, 0.62, 20.97], [-4.24, 2.41, 21.39], [-10.8, -1.39, 21.41], [-13.41, -0.11, 22.44], [-1.82, 1.49, 22.69], [-9.35, -2.14, 23.0], [-3.09, 0.81, 23.47], [-3.97, 1.97, 24.21], [-11.82, -0.36, 24.34], [-9.81, -1.83, 25.1], [-10.95, -0.78, 25.66], [-4.71, 2.35, 26.17], [-11.93, -1.65, 26.59], [-0.8, 0.46, 26.42], [-11.34, 0.37, 6.96], [-9.09, -2.78, 6.7], [-7.59, -1.46, 7.36], [-10.63, 1.65, 7.61], [-6.35, -2.83, 8.38], [-9.68, 1.12, 8.87], [-8.28, -1.11, 9.31], [-13.86, 0.08, 10.0], [-6.84, -2.47, 10.47], [-5.7, -0.59, 10.79], [-7.55, -4.46, 10.99], [-5.41, -3.2, 12.08], [-7.98, -1.54, 12.1], [-11.51, 0.26, 12.51], [-4.49, -2.19, 12.96], [-5.41, -1.05, 13.68], [-8.46, -3.06, 14.12], [-12.21, 0.4, 14.56], [-7.73, -3.93, 15.28], [-6.11, -0.91, 15.73], [-9.64, 0.88, 16.15], [-6.8, -2.92, 16.17], [-4.71, -1.67, 17.32], [-7.27, -0.01, 17.34], [-10.81, 1.78, 17.75], [-8.48, -0.66, 18.2], [-8.7, -4.98, 18.92], [-7.75, -1.53, 19.36], [-6.1, -3.53, 19.8], [-7.03, -2.4, 20.53], [-10.1, 0.62, 20.97], [-8.23, -3.05, 21.39], [-6.1, -1.39, 21.41], [-8.71, -0.12, 22.48], [-11.23, 1.53, 22.63], [-4.65, -2.12, 22.99], [-12.46, 0.81, 23.4], [-7.91, -3.52, 24.22], [-7.27, -0.34, 24.54], [-5.13, -1.75, 25.07], [-6.28, -0.78, 25.77], [-8.6, -3.14, 26.22], [-7.07, -1.79, 26.78], [-10.32, 0.52, 26.34], [-0.77, 0.2, 39.16], [-7.47, 0.42, 39.27], [-6.83, 3.0, 39.37], [-8.36, -2.65, 38.45], [-12.01, 0.78, 38.46], [-5.84, -1.68, 38.63], [-4.84, 0.78, 38.28], [-9.4, 1.99, 38.04], [-4.61, 3.68, 38.01], [-9.93, -0.65, 38.0], [-2.27, 2.02, 37.66], [-2.83, -0.95, 37.62], [-7.47, -0.52, 36.77], [-6.77, 2.11, 36.85], [-8.68, -4.74, 36.76], [-6.25, -3.02, 36.19], [-11.75, -0.65, 35.92], [-4.16, 2.08, 35.91], [-9.43, -2.3, 35.58], [-4.92, -0.4, 35.56], [-9.42, 0.86, 35.4], [-8.33, 3.31, 35.23], [-2.15, 0.54, 35.04], [-5.63, 3.98, 34.88], [-7.31, -1.39, 34.32], [-6.85, 1.19, 34.11], [-7.96, -4.25, 34.11], [-5.01, -2.52, 33.65], [-11.59, -2.49, 33.7], [-11.07, 0.1, 33.46], [-4.1, 0.1, 32.82], [-7.53, 3.58, 32.63], [-1.36, 0.79, 32.56], [-9.02, -2.2, 32.42], [-4.7, 4.57, 32.14], [-8.91, 1.04, 32.19], [-5.51, 2.08, 31.83], [-6.7, -0.71, 31.79], [-6.67, -3.62, 31.45], [-2.88, 2.14, 31.02], [-10.82, -0.7, 31.01], [-4.42, -2.14, 30.88], [-1.36, -0.44, 30.18], [-7.34, 1.9, 30.02], [-8.46, -0.67, 29.72], [-4.99, 0.36, 29.82], [-8.98, -3.3, 29.73], [-4.83, 3.22, 29.4], [-12.64, 0.28, 29.24], [-6.35, -2.02, 29.0], [-10.05, 1.32, 29.07], [-2.81, 1.16, 28.6], [-10.82, -1.69, 28.52], [-3.36, -1.61, 28.63]], "largest_force_eV_per_A": 0.026}, "notes_on_the_results": {"warnings": ["Alone, the slab of Pd₂₀Te₇ has rearranged, moving an atom of Pd by 2.7 Å. Its bare levels are that slab's, and the work is measured against it.", "The joined cell is the search's own, and wasn't started again from the lower bare film, so it may not be the lowest. A lower one would have a higher work, and could have another line-up and dipole.", "The comparison with measurements had each search's own bare slabs and joined cell, so it doesn't test a work that is found this way."], "why_null": "Values of lattice_lengths_A and fit that aren't known to be sound are left out."}, "run_times": ["structure search with the learned potential PET-MAD and D3 (186 atoms): 787 s on 16 vCPUs (AMD EPYC).", "r²SCAN+rVV10 potentials and edges of a bulk crystal in our DFT code (11 atoms): 4 s on 16 vCPUs (AMD EPYC).", "HSE06 band edges of a bulk crystal in our DFT code (11 atoms): 17 s on 16 vCPUs (AMD EPYC).", "r²SCAN+rVV10 relaxation of a slab in our DFT code, 4 runs (132 to 186 atoms): 337 to 2,855 s each on 16 vCPUs (AMD EPYC).", "r²SCAN+rVV10 single point of a slab in our DFT code, 4 runs (132 to 186 atoms): 596 to 2,796 s each on 16 vCPUs (AMD EPYC).", "r²SCAN+rVV10 relaxation of a slab in our DFT code, 3 runs (54 atoms): 72 to 97 s each on 16 vCPUs (AMD EPYC).", "r²SCAN+rVV10 single point of a slab in our DFT code, 3 runs (54 atoms): 54 to 109 s each on 16 vCPUs (AMD EPYC).", "r²SCAN+rVV10 relaxation of the film that starts from the table's slab in our DFT code (54 atoms): 65 s on 16 vCPUs (Intel Xeon).", "r²SCAN+rVV10 single point of the film that starts from the table's slab in our DFT code (54 atoms): 129 s on 16 vCPUs (Intel Xeon).", "HSE06 band edges of Lu₂Si₂O₇, at listed points and over the zone, in our DFT code (11 atoms): 11 s on 16 vCPUs (Intel Xeon)."]}